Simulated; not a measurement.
{"material": "Fd-3m YRh₂(100) on Immm LiC(011)", "family": "metals on semiconductors and insulators", "design": {"substrate": "LiC", "film": "YRh2", "fit": 1}, "method": "One abrupt interface between two stoichiometric slabs in vacuum, at 0 K, with the film strained to the substrate. Indices are on the axes of each space group's standard setting. Each crystal was relaxed beforehand in r²SCAN+rVV10 in VASP. The learned potential PET-MAD ranked its faces and endings, and with D3 chose the arrangement, and but for magnetic metals and some other magnets set the film's thinning and inner displacements and each slab's far face, which DFT holds as they are. r²SCAN+rVV10 in our DFT code (PAW, 480 eV, dipole correction) relaxed up to 6 Å on each side of the interface, and the same atoms of each slab alone, for up to three pairs of endings. The values are those of the pair with the highest work of separation less the cost of its two cuts, which is the potential's less what the bare slabs gain in DFT. Band edges are those of the unstrained bulk crystals in HSE06, plus any spin–orbit shift from r²SCAN in VASP, lined up by the atoms' potentials in each slab's middle, and followed to the interface along any field there.", "check_against_measurements": {"summary": "The barriers were compared with published measurements on 249 pairs, whatever face was measured and with a pair's two barriers related by its measured gap, and were 0.45 eV off for electrons and 0.53 for holes (root mean square), with the largest misses on wide gaps. Their differences between two substrates under one metal beat predicting none, though for electrons only narrowly without the gaps of over 5 eV, but those between two metals on one substrate didn't: they were 0.44 eV off against 0.38, though 70% of those measured at 0.2 eV or more had the right sign. The works were compared with those of 62 pairs, mostly from liquid drops on ceramics or glass and then raised by 28% (the median by which the solid metals' calculated surface energies exceed their liquids' measured surface tensions), and were 0.76 J/m² too high on average, most of all on nitrides, SiC and diamond, and their differences were worse than predicting none (1.04 against 0.54 J/m²). The dipole is unchecked. Where two metals' barriers were calculated to differ by 0.65 eV or more, the measured difference was typically a third of that, so a ranking of metals is the calculation's, and may not hold in real contacts. The 25 electron barriers that were calculated at 0.6 eV or less, with 1.5 eV or more for holes, were 0.5 eV too low on average. About a fifth of the library was added after this comparison: most of its magnets, ordered alloys and semimetals, every crystal of over 24 atoms, and those with Pr, Nd or a noble gas. Eleven electron barriers with those metals, seven of them Cr's, were then 0.77 eV off, or 0.43 without Cr on BN, which was 2.2 eV too low. Three more were stopped unfinished.", "properties": {"electron barrier": {"bar": "missed, with an error in a change of substrate of 0.63 eV, against a bar of 0.40 and 1.31 for predicting no change", "least_change_taken_as_resolved": "0.65 eV"}, "hole barrier": {"bar": "missed, with an error in a change of substrate of 0.80 eV, against a bar of 0.40 and 1.71 for predicting no change", "least_change_taken_as_resolved": "0.8 eV"}}, "failed": {"a barrier's change between two metals on one substrate": "an error of 0.44 eV, against a bar of 0.40 and 0.38 for predicting no change", "work of separation": "an error in a change of 1.04 J/m², against a bar of 0.45 and 0.54 for predicting no change"}}, "known_limit": "Against measurements of liquid metals on crystals with a gap, this method's works of separation did worse than predicting no change. They are those of ideal, clean faces, and can be many times the measured ones, above all on diamond, SiC and nitrides. Our DFT code often warns that a k-mesh, which is shifted off Γ, lacks the crystal's symmetry. For 107 bulk crystals with that warning, the HSE06 gaps were within 0.1 eV of VASP's. Its effect on the slabs is untested.", "warnings": ["Nothing tests how far the two crystals would react in time, or whether this interface could be grown. Other faces, endings or oxygen contents can give very different values."], "caution": "Some of these results are doubtful; see the notes after them.", "substrate": {"formula": "LiC", "space_group": "Immm", "lattice_lengths_A": [3.582, 4.812, 5.329], "face": "(011)", "cells_in_the_ending": 1, "outer_planes_before_relaxing": "Li, C at 0.5 Å, C at 1.4 Å, Li at 1.9 Å", "on_the_relaxed_bare_face": "each element's outermost atom lies at a depth of 0.0 Å for Li and 0.4 Å for C", "hse06_gap_eV": 4.64, "r2scan_rvv10_gap_without_spin_orbit_coupling_eV": 3.68, "spin_orbit_coupling_included": false, "bare_ionisation_energy_eV": 6.16, "bare_electron_affinity_eV": 1.52}, "film": {"formula": "YRh2", "space_group": "Fd-3m", "lattice_lengths_A": [7.482, 7.482, 7.482], "face": "(100)", "cells_in_the_ending": 1, "outer_planes_before_relaxing": "Rh₂, Y at 0.9 Å, Rh₂ at 1.9 Å, Y at 2.8 Å", "on_the_relaxed_bare_face": "each element's outermost atom lies at a depth of 0.0 Å for Rh and 0.6 Å for Y", "note": "The lattice lengths are the unstrained crystal's, and the bare levels the strained film's.", "bare_work_function_eV": 4.41}, "fit": "2 cells of YRh₂(100) on 4 of LiC(011), with [010] along [100], in 51.4 Å² and 138 atoms; the film is strained by −4.0% and −4.2% in the plane and +5.1% along its normal", "values": {"electron_barrier_eV": 1.2, "hole_barrier_eV": 3.44, "work_of_separation_J_per_m2": 1.87, "shortest_distance_across_A": 1.93, "interface_dipole_eV": 1.69}, "standard_errors": {}, "definitions": {"electron_barrier_eV": "The substrate's conduction edge less the Fermi level.", "hole_barrier_eV": "The Fermi level less the substrate's valence edge.", "work_of_separation_J_per_m2": "The energy to part the interface into two relaxed slabs, with the film still strained.", "shortest_distance_across_A": "The shortest distance between an atom of the substrate and one of the film.", "interface_dipole_eV": "How far joining raises the film's levels against the substrate's, from where a common vacuum level puts them."}, "search": ["the learned potential PET-MAD, with D3's dispersion, relaxed 32 placings of 3 pairs of endings, and has a work of separation of 2.05 J/m² for this one", "LiC ends, before relaxing and in one cell of its face, in Li, C at 0.5 Å, C at 1.4 Å, Li at 1.9 Å", "YRh₂ ends, before relaxing and in one cell of its face, in Rh₂, Y at 0.9 Å, Rh₂ at 1.9 Å, Y at 2.8 Å"], "other_endings": ["in the same DFT with YRh₂ ending in Rh, Y at 0.9 Å, Rh₂ at 1.9 Å, Y at 2.8 Å (the cut goes through a plane of Rh₂, and leaves it partly filled, with Rh), which ranks 0.24 J/m² behind: electron barrier 1.12 eV, hole barrier 3.52 eV, dipole +0.98 eV and work of separation 1.83 J/m², with a bare work function of 3.62 eV for YRh₂ and Rh–C nearest across (its joined cell's furthest atom, of Li, moved 1.08 Å)", "in the same DFT with YRh₂ ending in Y, Rh₂ at 0.9 Å, Y at 1.9 Å, Rh₂ at 2.8 Å, which ranks 0.49 J/m² behind: electron barrier 0.81 eV, hole barrier 3.83 eV, dipole +0.71 eV and work of separation 1.35 J/m², with a bare work function of 3.04 eV for YRh₂ and Rh–C nearest across (its joined cell's furthest atom, of Li, moved 1.11 Å)"], "bonding": "shortest distance across 1.93 Å (Rh–C, the film's atom first); contacts within 1.17 times their covalent radii and 0.7 Å of both atoms' shortest: Rh–C 9.7 per nm² at 1.93–2.17 Å, Rh–Li 7.8 per nm² at 2.49–2.59 Å, Y–C 1.9 per nm² at 2.54 Å, Y–Li 3.9 per nm² at 3.22–3.34 Å", "structure": {"cell_A": [[-7.164, 0.0, 0.0], [0.0, -7.18, 0.0], [0.0, 0.0, 48.0]], "symbols": "Li C C Li Li C C Li Li C C Li Li C C Li Li C C Li Li C C Li Li C C Li Li C C Li Li C C Li Li C C Li Li C C Li Li C C Li Li C C Li Li C C Li Li C C Li Li C C Li Li C C Li Li C C Li Li C C Li Li C C Li Li C C Li Li C C Li Li C C Li Li C C Li Y Rh Rh Y Rh Rh Y Rh Rh Y Rh Rh Y Rh Rh Y Rh Rh Y Rh Rh Y Rh Rh Y Rh Rh Y Rh Rh Y Rh Rh Y Rh Rh Y Rh Rh Y Rh Rh", "substrate_atoms": 96, "positions_from_the_learned_potential_A": [[-5.37, -2.34, 7.11], [-5.37, -0.25, 7.49], [-3.58, -2.96, 8.38], [-3.58, -0.82, 8.86], [-3.58, -2.72, 10.57], [-3.59, -0.57, 11.05], [-5.37, -3.32, 11.97], [-5.37, -1.18, 12.44], [-5.37, -3.08, 14.15], [-5.37, -0.94, 14.61], [-5.37, -0.1, 15.54], [-3.58, -1.55, 16.01], [-3.58, -3.44, 17.72], [-3.58, -1.3, 18.18], [-3.58, -0.46, 19.11], [-5.37, -1.91, 19.58], [-3.58, -0.22, 21.29], [-5.37, -1.67, 21.76], [-5.36, -0.81, 22.66], [-3.56, -2.32, 23.08], [-5.35, -0.74, 24.71], [-3.57, -2.14, 25.25], [-3.74, -1.55, 26.35], [-5.43, -2.89, 26.1], [-1.79, -2.34, 7.11], [-1.79, -0.25, 7.49], [-7.16, -2.96, 8.38], [-7.16, -0.82, 8.86], [-0.0, -2.72, 10.57], [-0.0, -0.57, 11.05], [-1.79, -3.32, 11.97], [-1.79, -1.18, 12.44], [-1.79, -3.08, 14.15], [-1.79, -0.94, 14.61], [-1.79, -0.1, 15.54], [-0.0, -1.55, 16.01], [-0.0, -3.44, 17.72], [-7.16, -1.3, 18.18], [0.0, -0.46, 19.11], [-1.79, -1.91, 19.58], [-0.0, -0.22, 21.29], [-1.79, -1.67, 21.76], [-1.8, -0.84, 22.7], [-0.0, -2.24, 23.2], [-1.82, -0.82, 24.88], [-0.01, -1.93, 25.39], [-0.19, -1.63, 26.63], [-2.02, -3.09, 26.93], [-3.58, -5.93, 7.11], [-3.58, -3.84, 7.49], [-1.79, -6.55, 8.38], [-1.79, -4.42, 8.86], [-1.79, -6.31, 10.57], [-1.79, -4.16, 11.05], [-3.58, -6.91, 11.97], [-3.58, -4.77, 12.44], [-3.58, -6.67, 14.15], [-3.58, -4.53, 14.61], [-3.58, -3.69, 15.54], [-1.79, -5.14, 16.01], [-1.79, -7.03, 17.72], [-1.79, -4.89, 18.18], [-1.79, -4.05, 19.11], [-3.58, -5.5, 19.58], [-1.79, -3.81, 21.29], [-3.58, -5.26, 21.76], [-3.55, -4.44, 22.7], [-1.77, -5.86, 23.22], [-3.48, -4.33, 24.78], [-1.75, -5.59, 25.61], [-1.74, -6.07, 26.8], [-3.72, -6.55, 26.26], [-0.0, -5.93, 7.11], [-0.0, -3.84, 7.49], [-5.37, -6.55, 8.38], [-5.37, -4.42, 8.86], [-5.37, -6.31, 10.57], [-5.38, -4.16, 11.05], [-7.16, -6.91, 11.97], [0.0, -4.77, 12.44], [-0.0, -6.67, 14.15], [-0.0, -4.53, 14.61], [-0.0, -3.69, 15.54], [-5.37, -5.14, 16.01], [-5.37, -7.03, 17.72], [-5.37, -4.89, 18.18], [-5.37, -4.05, 19.11], [-0.0, -5.5, 19.58], [-5.37, -3.81, 21.29], [0.0, -5.26, 21.76], [-0.02, -4.43, 22.69], [-5.38, -5.84, 23.15], [-0.12, -4.28, 24.83], [-5.38, -5.58, 25.32], [-5.3, -5.04, 26.47], [-6.97, -6.65, 26.16], [-0.42, -1.34, 40.89], [-4.86, -0.48, 40.0], [-6.72, -5.79, 40.02], [-5.8, -3.14, 38.89], [-6.69, -0.44, 38.12], [-4.91, -5.84, 38.1], [-4.01, -1.34, 37.03], [-1.31, -0.45, 36.11], [-6.69, -2.23, 36.12], [-5.8, -6.72, 35.12], [-3.11, -0.44, 34.13], [-4.9, -2.23, 34.13], [-0.43, -1.34, 33.13], [-4.89, -0.46, 32.18], [-6.7, -5.84, 32.15], [-5.75, -3.1, 31.21], [-6.65, -0.5, 30.2], [-4.83, -5.87, 30.28], [-4.01, -1.3, 28.85], [-1.18, -0.48, 28.03], [-6.64, -2.4, 28.38], [-4.01, -4.93, 40.89], [-1.28, -4.07, 40.0], [-3.14, -2.2, 40.02], [-2.21, -6.73, 38.89], [-3.11, -4.03, 38.12], [-1.33, -2.25, 38.1], [-0.43, -4.93, 37.03], [-4.89, -4.04, 36.11], [-3.11, -5.82, 36.12], [-2.21, -3.13, 35.12], [-6.69, -4.03, 34.13], [-1.32, -5.82, 34.13], [-3.98, -4.94, 33.12], [-1.31, -4.05, 32.12], [-3.08, -2.21, 32.2], [-2.21, -6.78, 31.13], [-3.21, -3.89, 30.2], [-1.34, -2.25, 30.17], [-0.28, -5.05, 29.16], [-4.94, -4.26, 28.21], [-2.87, -5.77, 28.5]], "relaxed_positions_A": [[-5.37, -2.34, 7.11], [-5.37, -0.25, 7.49], [-3.58, -2.96, 8.38], [-3.58, -0.82, 8.86], [-3.58, -2.72, 10.57], [-3.59, -0.57, 11.05], [-5.37, -3.32, 11.97], [-5.37, -1.18, 12.44], [-5.37, -3.08, 14.15], [-5.37, -0.94, 14.61], [-5.37, -0.1, 15.54], [-3.58, -1.55, 16.01], [-3.58, -3.44, 17.72], [-3.58, -1.3, 18.18], [-3.58, -0.46, 19.11], [-5.37, -1.91, 19.58], [-3.58, -0.22, 21.29], [-5.37, -1.67, 21.76], [-5.36, -0.79, 22.65], [-3.56, -2.32, 23.12], [-5.36, -0.72, 24.71], [-3.59, -2.1, 25.26], [-3.72, -1.58, 26.39], [-5.44, -2.88, 26.13], [-1.79, -2.34, 7.11], [-1.79, -0.25, 7.49], [-7.16, -2.96, 8.38], [-7.16, -0.82, 8.86], [-0.0, -2.72, 10.57], [-0.0, -0.57, 11.05], [-1.79, -3.32, 11.97], [-1.79, -1.18, 12.44], [-1.79, -3.08, 14.15], [-1.79, -0.94, 14.61], [-1.79, -0.1, 15.54], [0.0, -1.55, 16.01], [0.0, -3.44, 17.72], [-7.16, -1.3, 18.18], [0.0, -0.46, 19.11], [-1.79, -1.91, 19.58], [0.0, -0.22, 21.29], [-1.79, -1.67, 21.76], [-1.8, -0.83, 22.69], [-0.01, -2.24, 23.22], [-1.81, -0.82, 24.94], [-0.0, -1.91, 25.38], [-0.2, -1.64, 26.64], [-2.04, -3.12, 27.07], [-3.58, -5.93, 7.11], [-3.58, -3.84, 7.49], [-1.79, -6.55, 8.38], [-1.79, -4.42, 8.86], [-1.79, -6.31, 10.57], [-1.79, -4.16, 11.05], [-3.58, -6.91, 11.97], [-3.58, -4.77, 12.44], [-3.58, -6.67, 14.15], [-3.58, -4.53, 14.61], [-3.58, -3.69, 15.54], [-1.79, -5.14, 16.01], [-1.79, -7.03, 17.72], [-1.79, -4.89, 18.18], [-1.79, -4.05, 19.11], [-3.58, -5.5, 19.58], [-1.79, -3.81, 21.29], [-3.58, -5.26, 21.76], [-3.55, -4.43, 22.69], [-1.77, -5.87, 23.26], [-3.5, -4.34, 24.81], [-1.75, -5.61, 25.59], [-1.78, -6.06, 26.8], [-3.76, -6.56, 26.34], [-0.0, -5.93, 7.11], [-0.0, -3.84, 7.49], [-5.37, -6.55, 8.38], [-5.37, -4.42, 8.86], [-5.37, -6.31, 10.57], [-5.38, -4.16, 11.05], [-7.16, -6.91, 11.97], [0.0, -4.77, 12.44], [0.0, -6.67, 14.15], [0.0, -4.53, 14.61], [0.0, -3.69, 15.54], [-5.37, -5.14, 16.01], [-5.37, -7.03, 17.72], [-5.37, -4.89, 18.18], [-5.37, -4.05, 19.11], [0.0, -5.5, 19.58], [-5.37, -3.81, 21.29], [0.0, -5.26, 21.76], [-0.03, -4.42, 22.68], [-5.39, -5.84, 23.16], [-0.13, -4.28, 24.85], [-5.39, -5.61, 25.31], [-5.33, -5.04, 26.45], [-7.0, -6.67, 26.17], [-0.43, -1.37, 40.87], [-4.87, -0.5, 39.99], [-6.72, -5.82, 40.0], [-5.8, -3.16, 38.87], [-6.7, -0.46, 38.11], [-4.92, -5.87, 38.09], [-4.01, -1.36, 37.01], [-1.32, -0.47, 36.09], [-6.7, -2.26, 36.1], [-5.8, -6.75, 35.1], [-3.12, -0.46, 34.12], [-4.91, -2.26, 34.12], [-0.43, -1.36, 33.15], [-4.92, -0.49, 32.18], [-6.71, -5.85, 32.15], [-5.78, -3.14, 31.2], [-6.67, -0.49, 30.21], [-4.82, -5.89, 30.31], [-4.0, -1.34, 28.9], [-1.15, -0.53, 28.06], [-6.59, -2.44, 28.38], [-4.01, -4.96, 40.87], [-1.29, -4.09, 39.99], [-3.14, -2.23, 40.0], [-2.22, -6.75, 38.87], [-3.12, -4.05, 38.11], [-1.34, -2.28, 38.09], [-0.43, -4.95, 37.01], [-4.9, -4.06, 36.09], [-3.12, -5.85, 36.1], [-2.22, -3.16, 35.1], [-6.7, -4.05, 34.12], [-1.33, -5.85, 34.12], [-4.0, -4.95, 33.13], [-1.33, -4.05, 32.14], [-3.09, -2.22, 32.17], [-2.19, -6.79, 31.17], [-3.22, -3.91, 30.19], [-1.3, -2.28, 30.19], [-0.26, -5.09, 29.11], [-4.91, -4.34, 28.2], [-2.84, -5.85, 28.55]], "largest_force_eV_per_A": 0.039}, "notes_on_the_results": {"warnings": ["The joined cell has rearranged, moving an atom of C in LiC by 1.4 Å, and another search could end elsewhere."]}, "run_times": ["structure search with the learned potential PET-MAD and D3 (138 atoms): 317 s on 16 vCPUs (AMD EPYC).", "r²SCAN+rVV10 potentials and edges of a bulk crystal in our DFT code (4 atoms): 5 s on 16 vCPUs (AMD EPYC).", "HSE06 band edges of a bulk crystal in our DFT code (4 atoms): 4 s on 16 vCPUs (AMD EPYC).", "r²SCAN+rVV10 relaxation of a slab in our DFT code, 7 runs (42 to 138 atoms): 38 to 449 s each on 16 vCPUs (Intel Xeon).", "r²SCAN+rVV10 single point of a slab in our DFT code, 7 runs (42 to 138 atoms): 58 to 619 s each on 16 vCPUs (Intel Xeon)."]}